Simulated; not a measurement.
{"formula": "Ag5Ge2Te7", "space_group": "C2", "property": "Bader charges", "method": {"name": "r²SCAN+rVV10, with Bader's analysis of the density", "program": "our DFT code", "known_error": "In our tests on over 100 crystals, our DFT code's and VASP's mean charges of an element differed by 0.01 e in the median, and by about 0.3 e at most, in perchlorates, where our DFT code's match a calculation with all the electrons."}, "notes": ["A Bader charge is not an oxidation state: in a salt it's usually smaller, and in an alloy it also counts how the atoms share the space.", "Our own script averages the atoms' charges, and gives any maximum of the density on a bond between two like atoms of a non-metal or metalloid to those atoms.", "Electrons between the atoms, as in an electride, count as an atom's unless the density has a maximum there.", "The values leave out spin–orbit coupling."], "values": {"mean_charges_e": {"Ag": 0.13, "Ge": 0.44, "Te": -0.22}, "mean_basin_volumes_Å3": {"Ag": 24.8, "Ge": 21.1, "Te": 37.3}}, "structure": {"cell": {"a": 13.809, "b": 6.407, "c": 9.797, "beta": 99.52}, "sites": [["Ag", "2a", 0, 0, 0], ["Ag", "4c", 0.1401, 0.0261, 0.4396], ["Ag", "4c", 0.2072, 0.515, 0.141], ["Ge", "4c", 0.074, 0.502, 0.7161], ["Te", "2b", 0, 0.745, 0.5], ["Te", "4c", 0.0644, 0.2686, 0.2175], ["Te", "4c", 0.1436, 0.7577, 0.9142], ["Te", "4c", 0.2177, 0.2851, 0.6499]], "relaxed_in": "r²SCAN+rVV10", "starting_structure": "a guess, made by putting other elements into another crystal's structure, and relaxing or resizing it with learned potentials"}, "ground_state": {"method": "r²SCAN+rVV10", "program": "our DFT code", "energy_above_hull_meV_per_atom": 14, "magnetic_order": "none"}, "run_times": {"this_property": ["Our DFT code, r²SCAN+rVV10 single point with Bader charges (14 atoms, 200 k-points): 45 s on 16 vCPUs (AMD EPYC)."]}}